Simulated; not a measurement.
{"material": "Pnma Sn₂S₃(101) on Pm-3m SrTiO₃(110)", "family": "junctions of semiconductors and insulators", "design": {"substrate": "SrTiO3", "film": "Sn2S3", "fit": 1}, "method": "One abrupt interface between two stoichiometric slabs in vacuum, at 0 K, with the film strained to the substrate. Indices are on the axes of each space group's standard setting. Each crystal was relaxed beforehand in r²SCAN+rVV10 in VASP. The learned potential PET-MAD ranked its faces and endings, and with D3 chose the arrangement, and but for magnetic metals and some other magnets set the film's thinning and inner displacements and each slab's far face, which DFT holds as they are. r²SCAN+rVV10 in our DFT code (PAW, 480 eV, dipole correction) relaxed up to 6 Å on each side of the interface, and the same atoms of each slab alone, for up to three pairs of endings. The values are those of the pair with the highest work of separation less the cost of its two cuts, which is the potential's less what the bare slabs gain in DFT. Band edges are those of the unstrained bulk crystals in HSE06, plus any spin–orbit shift from r²SCAN in VASP, lined up by the atoms' potentials in each slab's middle, and followed to the interface along any field there.", "check_against_measurements": {"summary": "The valence offsets were compared with published measurements on 103 pairs, whatever face was measured, and the conduction offsets on 40, many of them derived from measured gaps. They were 0.91 and 0.93 eV off (root mean square). Half of the valence offsets were within 0.38 eV, but 19 missed by over 1 eV, and the worst by 3.9 eV. Sorted afterwards, those with a face that is said to be made neutral by a partly filled plane, or with a warning of a field, did no better than predicting no change, and those with a gap of over 6 eV were about 1.2 eV off. The work and the dipole are unchecked. About a fifth of the library was added after this comparison: most of its magnets, ordered alloys and semimetals, every crystal of over 24 atoms, and those with Pr, Nd or a noble gas.", "properties": {"valence offset": {"bar": "missed, with a mean error in a change of 0.92 eV, against a bar of 0.35 and 1.76 for predicting no change", "least_change_taken_as_resolved": "0.95 eV"}, "conduction offset": {"bar": "missed, with a mean error in a change of 0.70 eV, against a bar of 0.35 and 1.42 for predicting no change", "least_change_taken_as_resolved": "0.95 eV"}}}, "warnings": ["Nothing tests how far the two crystals would react in time, or whether this interface could be grown. Other faces, endings or oxygen contents can give very different values."], "caution": "Some of these results are doubtful; see the notes after them.", "substrate": {"formula": "SrTiO3", "space_group": "Pm-3m", "lattice_lengths_A": [3.902, 3.902, 3.902], "face": "(110)", "cells_in_the_ending": 1, "outer_planes_before_relaxing": "O, SrTiO at 1.4 Å, O₂ at 2.8 Å (the cut goes through a plane of O₂, and leaves it partly filled, with O)", "on_the_relaxed_bare_face": "each element's outermost atom lies at a depth of 0.0 Å for O, 1.0 Å for Ti and 1.0 Å for Sr", "hse06_gap_eV": 3.34, "r2scan_rvv10_gap_without_spin_orbit_coupling_eV": 2.27, "spin_orbit_coupling_included": true, "bare_ionisation_energy_eV": 7.16, "bare_electron_affinity_eV": 3.82}, "film": {"formula": "Sn2S3", "space_group": "Pnma", "lattice_lengths_A": [8.954, 3.755, 14.103], "face": "(101)", "cells_in_the_ending": 1, "outer_planes_before_relaxing": "Sn, S at 1.1 Å, SnS₂ at 2.4 Å", "on_the_relaxed_bare_face": "each element's outermost atom lies at a depth of 0.0 Å for Sn and 0.9 Å for S", "note": "The lattice lengths are the unstrained crystal's, and the bare levels the strained film's.", "hse06_gap_eV": 1.22, "r2scan_rvv10_gap_without_spin_orbit_coupling_eV": 0.81, "spin_orbit_coupling_included": true, "bare_ionisation_energy_eV": 5.05, "bare_electron_affinity_eV": 3.83}, "fit": "1 cell of Sn₂S₃(101) on 3 of SrTiO₃(110), with [010] along [001], in 64.6 Å² and 165 atoms; the film is strained by +3.9% and −0.9% in the plane and −1.3% along its normal", "values": {"valence_offset_eV": 1.69, "conduction_offset_eV": -0.43, "work_of_separation_J_per_m2": 0.25, "shortest_distance_across_A": 2.8, "interface_dipole_eV": -0.42, "alignment": "straddling (type I), with the lower conduction edge in Sn₂S₃ and the higher valence edge in Sn₂S₃"}, "standard_errors": {}, "definitions": {"valence_offset_eV": "The film's valence edge less the substrate's.", "conduction_offset_eV": "The film's conduction edge less the substrate's.", "work_of_separation_J_per_m2": "The energy to part the interface into two relaxed slabs, with the film still strained.", "shortest_distance_across_A": "The shortest distance between an atom of the substrate and one of the film.", "interface_dipole_eV": "How far joining raises the film's levels against the substrate's, from where a common vacuum level puts them."}, "search": ["the learned potential PET-MAD, with D3's dispersion, relaxed 32 placings, and has a work of separation of 0.25 J/m² for this one", "SrTiO₃ ends, before relaxing and in one cell of its face, in O, SrTiO at 1.4 Å, O₂ at 2.8 Å (the cut goes through a plane of O₂, and leaves it partly filled, with O)", "Sn₂S₃ ends, before relaxing and in one cell of its face, in Sn, S at 1.1 Å, SnS₂ at 2.4 Å"], "other_endings": [], "bonding": "shortest distance across 2.80 Å (Sn–O, the film's atom first); contacts within 1.17 times their covalent radii and 0.7 Å of both atoms' shortest: Sn–Ti 1.5 per nm² at 3.12 Å", "structure": {"cell_A": [[3.902, 0.0, 0.0], [0.0, 16.555, 0.0], [0.0, 0.0, 57.6]], "symbols": "O Sr Ti O O O Sr Ti O O O Sr Ti O O O Sr Ti O O O Sr Ti O O O Sr Ti O O O Sr Ti O O O Sr Ti O O O Sr Ti O O O Sr Ti O O O Sr Ti O O O Sr Ti O O O Sr Ti O O O Sr Ti O O O Sr Ti O O O Sr Ti O O O Sr Ti O O O Sr Ti O O O Sr Ti O O O Sr Ti O O O Sr Ti O O Sn S S S Sn Sn S Sn S S S S Sn S Sn Sn S S Sn S S Sn S S Sn Sn S Sn S S S S Sn S Sn Sn S S Sn S S Sn S S Sn Sn S Sn S S S S Sn S Sn Sn S S S Sn", "substrate_atoms": 105, "positions_from_the_learned_potential_A": [[1.95, 4.44, 6.58], [0.0, 0.07, 7.66], [1.95, 3.03, 7.6], [0.0, 2.6, 7.48], [1.95, 1.2, 8.89], [1.95, 3.96, 9.15], [0.0, 2.79, 10.43], [1.95, 0.07, 10.38], [0.0, 16.54, 10.39], [1.95, 4.14, 11.77], [1.95, 1.38, 11.77], [0.0, 0.0, 13.15], [1.95, 2.76, 13.15], [0.0, 2.76, 13.15], [1.95, 1.38, 14.53], [1.95, 4.14, 14.53], [0.0, 2.76, 15.91], [1.95, 0.0, 15.91], [0.0, 0.0, 15.91], [1.95, 4.14, 17.29], [1.95, 1.38, 17.29], [0.0, 0.0, 18.67], [1.95, 2.76, 18.67], [0.0, 2.76, 18.67], [1.95, 1.4, 20.1], [1.95, 4.16, 19.99], [3.9, 2.77, 21.38], [1.94, 0.03, 21.45], [0.0, 16.51, 21.42], [1.95, 3.9, 22.63], [1.95, 1.14, 22.95], [3.9, 0.01, 24.16], [1.95, 2.97, 24.18], [3.9, 2.55, 24.31], [1.95, 4.35, 25.23], [1.95, 9.96, 6.58], [0.0, 5.59, 7.66], [1.95, 8.55, 7.6], [0.0, 8.12, 7.48], [1.95, 6.72, 8.89], [1.95, 9.48, 9.15], [0.0, 8.31, 10.43], [1.95, 5.58, 10.38], [0.0, 5.5, 10.39], [1.95, 9.66, 11.77], [1.95, 6.9, 11.77], [0.0, 5.52, 13.15], [1.95, 8.28, 13.15], [0.0, 8.28, 13.15], [1.95, 6.9, 14.53], [1.95, 9.66, 14.53], [0.0, 8.28, 15.91], [1.95, 5.52, 15.91], [0.0, 5.52, 15.91], [1.95, 9.66, 17.29], [1.95, 6.9, 17.29], [0.0, 5.52, 18.67], [1.95, 8.28, 18.67], [0.0, 8.28, 18.67], [1.95, 6.92, 20.13], [1.95, 9.67, 19.99], [3.9, 8.27, 21.39], [1.94, 5.56, 21.47], [0.0, 5.48, 21.45], [1.95, 9.43, 22.65], [1.95, 6.66, 22.99], [3.9, 5.55, 24.28], [1.96, 8.5, 24.2], [3.9, 8.09, 24.34], [1.95, 9.9, 25.26], [1.95, 15.47, 6.58], [0.0, 11.11, 7.66], [1.95, 14.07, 7.6], [0.0, 13.64, 7.48], [1.95, 12.24, 8.89], [1.95, 15.0, 9.15], [0.0, 13.83, 10.43], [1.95, 11.1, 10.38], [0.0, 11.02, 10.39], [1.95, 15.18, 11.77], [1.95, 12.42, 11.77], [0.0, 11.04, 13.15], [1.95, 13.8, 13.15], [0.0, 13.8, 13.15], [1.95, 12.42, 14.53], [1.95, 15.18, 14.53], [0.0, 13.8, 15.91], [1.95, 11.04, 15.91], [0.0, 11.04, 15.91], [1.95, 15.18, 17.29], [1.95, 12.42, 17.29], [0.0, 11.04, 18.67], [1.95, 13.8, 18.67], [0.0, 13.8, 18.67], [1.95, 12.42, 20.1], [1.95, 15.18, 19.98], [3.9, 13.81, 21.4], [1.94, 11.08, 21.42], [0.0, 10.96, 21.43], [1.95, 14.97, 22.62], [1.95, 12.19, 22.92], [3.9, 11.08, 24.1], [1.95, 14.01, 24.19], [3.9, 13.66, 24.19], [1.95, 15.41, 25.24], [3.9, 2.3, 51.02], [1.95, 3.75, 50.07], [3.89, 9.49, 48.87], [3.9, 1.0, 48.8], [3.89, 6.87, 48.64], [1.95, 2.47, 47.85], [1.94, 12.21, 47.24], [1.94, 9.7, 47.17], [3.9, 4.02, 46.97], [1.94, 7.17, 46.9], [3.88, 14.87, 45.68], [1.94, 1.35, 45.61], [3.89, 12.38, 45.47], [3.89, 9.83, 45.37], [3.9, 2.9, 44.69], [1.93, 15.24, 43.94], [1.94, 4.37, 43.82], [1.93, 12.53, 43.73], [3.89, 7.14, 43.7], [3.9, 1.61, 42.57], [1.94, 8.55, 42.57], [1.94, 3.03, 41.45], [3.88, 14.19, 41.4], [3.89, 5.81, 41.32], [3.89, 11.5, 41.2], [1.94, 7.28, 40.44], [1.93, 0.35, 39.77], [1.94, 14.37, 39.69], [3.89, 8.8, 39.49], [1.94, 11.9, 39.42], [3.88, 3.03, 38.25], [1.94, 6.13, 38.17], [3.89, 0.56, 37.98], [3.89, 14.57, 37.9], [3.89, 7.66, 37.23], [1.93, 3.44, 36.48], [1.94, 9.13, 36.36], [1.93, 0.73, 36.27], [3.89, 11.89, 36.24], [3.9, 6.37, 35.11], [1.94, 13.31, 35.11], [1.94, 7.79, 33.99], [3.88, 2.39, 33.94], [3.89, 10.56, 33.86], [3.89, 16.25, 33.74], [1.94, 12.02, 33.01], [1.93, 5.1, 32.22], [1.94, 2.55, 32.19], [3.89, 13.56, 32.07], [1.93, 0.06, 31.99], [3.89, 7.73, 30.68], [1.94, 10.85, 30.75], [3.89, 5.2, 30.42], [3.88, 2.7, 30.4], [3.9, 12.38, 29.88], [1.93, 8.04, 28.96], [1.94, 13.82, 28.89], [1.93, 5.42, 28.69], [3.9, 10.97, 27.74], [1.95, 12.35, 26.81]], "relaxed_positions_A": [[1.95, 4.44, 6.58], [0.0, 0.07, 7.66], [1.95, 3.03, 7.6], [0.0, 2.6, 7.48], [1.95, 1.2, 8.89], [1.95, 3.96, 9.15], [0.0, 2.79, 10.43], [1.95, 0.07, 10.38], [0.0, 16.54, 10.39], [1.95, 4.14, 11.77], [1.95, 1.38, 11.77], [0.0, 0.0, 13.15], [1.95, 2.76, 13.15], [0.0, 2.76, 13.15], [1.95, 1.38, 14.53], [1.95, 4.14, 14.53], [0.0, 2.76, 15.91], [1.95, 0.0, 15.91], [0.0, 0.0, 15.91], [1.95, 4.14, 17.29], [1.95, 1.38, 17.29], [0.0, 0.0, 18.67], [1.95, 2.76, 18.67], [0.0, 2.76, 18.67], [1.95, 1.4, 20.11], [1.95, 4.17, 19.99], [3.9, 2.75, 21.4], [1.95, 0.03, 21.46], [-0.0, 16.52, 21.43], [1.95, 3.91, 22.63], [1.95, 1.15, 22.96], [3.9, 0.01, 24.19], [1.95, 2.98, 24.19], [3.9, 2.57, 24.3], [1.95, 4.38, 25.22], [1.95, 9.96, 6.58], [0.0, 5.59, 7.66], [1.95, 8.55, 7.6], [0.0, 8.12, 7.48], [1.95, 6.72, 8.89], [1.95, 9.48, 9.15], [0.0, 8.31, 10.43], [1.95, 5.58, 10.38], [0.0, 5.5, 10.39], [1.95, 9.66, 11.77], [1.95, 6.9, 11.77], [0.0, 5.52, 13.15], [1.95, 8.28, 13.15], [0.0, 8.28, 13.15], [1.95, 6.9, 14.53], [1.95, 9.66, 14.53], [0.0, 8.28, 15.91], [1.95, 5.52, 15.91], [0.0, 5.52, 15.91], [1.95, 9.66, 17.29], [1.95, 6.9, 17.29], [0.0, 5.52, 18.67], [1.95, 8.28, 18.67], [0.0, 8.28, 18.67], [1.95, 6.92, 20.12], [1.95, 9.66, 20.0], [3.9, 8.26, 21.4], [1.95, 5.55, 21.46], [0.0, 5.48, 21.45], [1.95, 9.44, 22.66], [1.95, 6.69, 22.97], [3.9, 5.55, 24.21], [1.95, 8.5, 24.21], [3.9, 8.1, 24.34], [1.95, 9.92, 25.26], [1.95, 15.47, 6.58], [0.0, 11.11, 7.66], [1.95, 14.07, 7.6], [0.0, 13.64, 7.48], [1.95, 12.24, 8.89], [1.95, 15.0, 9.15], [0.0, 13.83, 10.43], [1.95, 11.1, 10.38], [0.0, 11.02, 10.39], [1.95, 15.18, 11.77], [1.95, 12.42, 11.77], [0.0, 11.04, 13.15], [1.95, 13.8, 13.15], [0.0, 13.8, 13.15], [1.95, 12.42, 14.53], [1.95, 15.18, 14.53], [0.0, 13.8, 15.91], [1.95, 11.04, 15.91], [0.0, 11.04, 15.91], [1.95, 15.18, 17.29], [1.95, 12.42, 17.29], [0.0, 11.04, 18.67], [1.95, 13.8, 18.67], [0.0, 13.8, 18.67], [1.95, 12.42, 20.09], [1.95, 15.18, 19.99], [3.9, 13.82, 21.4], [1.95, 11.07, 21.41], [-0.0, 10.96, 21.42], [1.95, 14.97, 22.63], [1.95, 12.19, 22.9], [3.9, 11.07, 24.06], [1.95, 14.0, 24.19], [3.9, 13.64, 24.19], [1.95, 15.39, 25.25], [3.9, 2.25, 51.06], [1.95, 3.7, 50.11], [3.89, 9.45, 48.91], [3.9, 0.95, 48.84], [3.89, 6.82, 48.68], [1.95, 2.43, 47.89], [1.94, 12.16, 47.28], [1.94, 9.66, 47.21], [3.9, 3.97, 47.01], [1.94, 7.12, 46.94], [3.89, 14.82, 45.72], [1.95, 1.31, 45.65], [3.89, 12.34, 45.51], [3.89, 9.78, 45.41], [3.9, 2.86, 44.73], [1.93, 15.19, 43.98], [1.95, 4.33, 43.86], [1.94, 12.49, 43.77], [3.89, 7.09, 43.74], [3.9, 1.56, 42.61], [1.94, 8.51, 42.61], [1.94, 2.99, 41.49], [3.89, 14.15, 41.44], [3.9, 5.76, 41.36], [3.89, 11.45, 41.24], [1.95, 7.23, 40.48], [1.94, 0.31, 39.81], [1.94, 14.32, 39.73], [3.9, 8.76, 39.53], [1.94, 11.85, 39.46], [3.89, 2.98, 38.29], [1.95, 6.08, 38.21], [3.89, 0.51, 38.02], [3.89, 14.53, 37.94], [3.9, 7.61, 37.27], [1.93, 3.4, 36.52], [1.95, 9.08, 36.4], [1.94, 0.69, 36.31], [3.89, 11.85, 36.28], [3.9, 6.32, 35.15], [1.94, 13.26, 35.15], [1.94, 7.74, 34.03], [3.89, 2.35, 33.98], [3.9, 10.52, 33.91], [3.89, 16.21, 33.78], [1.95, 11.97, 33.04], [1.94, 5.05, 32.3], [1.94, 2.5, 32.24], [3.9, 13.52, 32.1], [1.94, 0.02, 32.02], [3.89, 7.69, 30.75], [1.94, 10.8, 30.78], [3.89, 5.17, 30.5], [3.89, 2.66, 30.45], [3.9, 12.35, 29.89], [1.94, 7.99, 29.02], [1.95, 13.76, 28.89], [1.94, 5.37, 28.78], [3.9, 10.91, 27.77], [1.95, 12.27, 26.79]], "largest_force_eV_per_A": 0.085}, "notes_on_the_results": {"warnings": ["SrTiO₃'s bare levels, and so the dipole, are those of its partly filled plane, and may be far from a real surface's. So may the line-up, where the crystals hardly bond."]}, "run_times": ["structure search with the learned potential PET-MAD and D3 (165 atoms): 489 s on 16 vCPUs (AMD EPYC).", "r²SCAN+rVV10 potentials and edges of a bulk crystal in our DFT code, 2 runs (5 to 20 atoms): 4 to 20 s each on 16 vCPUs (AMD EPYC).", "HSE06 band edges of a bulk crystal in our DFT code (5 atoms): 5 s on 16 vCPUs (Intel Xeon).", "HSE06 band edges of a bulk crystal in our DFT code (20 atoms): 7 s on 60 vCPUs (AMD EPYC).", "r²SCAN+rVV10 relaxation of a slab in our DFT code, 3 runs (60 to 165 atoms): 60 to 2,128 s each on 16 vCPUs (AMD EPYC).", "r²SCAN+rVV10 single point of a slab in our DFT code, 3 runs (60 to 165 atoms): 60 to 436 s each on 16 vCPUs (AMD EPYC)."]}